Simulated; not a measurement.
{"material": "amorphous Si₁₄Ge₉Se₇₇", "family": "chalcogenide glasses", "design": {"Ge": 9, "As": 0, "Sb": 0, "Si": 14, "Ga": 0, "chalcogens": {"Se": 100}}, "nominal_atomic_percent": {"Si": 14, "Ge": 9, "Se": 77.0}, "method": "One small cell of this glass, which a learned potential quenched from the melt. r²SCAN-D3 in the DFT code relaxed the atoms without spin, in a cell whose volume the potential had set, and HSE06 was run on the result. A gap lies between a cell's highest filled and lowest empty levels at Γ. The gap without tail states leaves about four orbitals per hundred atoms out of each band. The formation energy is from the elements' crystals, with no correction. The quench is many orders of magnitude faster than any real melt's, and the glass has no hydrogen or pores, so a deposited film may be denser or lighter. This composition may crystallise or unmix when it is really melted. In tests r²SCAN-D3 lowered the potential's resting cells by 20 to 75 meV/atom, so the potential's structures are approximate.", "check_against_measurements": "None of these values has been checked against measurements.", "atoms_in_the_cell": {"Ge": 7, "Se": 61, "Si": 11}, "shows_crystalline_order": false, "formation_energy_ev_per_atom": -0.198, "r2scan_gap_ev": 0.32, "r2scan_gap_without_tail_states_ev": 1.882, "hse06_gap_ev": 0.478, "hse06_gap_without_tail_states_ev": 2.495, "relaxation": {"converged": true, "steps": 29, "energy_change_ev": -1.693, "largest_force_left_ev_per_angstrom": 0.068}, "structure_from_the_learned_potential": {"cubic_cell_side_angstrom": 13.746, "positions_angstrom": {"Ge": [[0.786, 7.472, 12.992], [10.026, 10.051, 7.306], [2.576, 3.854, 6.112], [11.855, 11.047, 1.266], [5.388, 2.514, 6.379], [13.198, 5.605, 6.853], [12.015, 13.437, 11.246]], "Se": [[1.37, 13.547, 9.974], [12.372, 7.423, 11.982], [9.292, 1.994, 0.364], [4.546, 11.673, 11.052], [1.249, 9.412, 0.507], [1.003, 5.599, 0.721], [10.363, 13.629, 3.458], [12.479, 1.76, 12.324], [3.204, 1.579, 6.494], [7.675, 6.876, 12.908], [10.128, 12.431, 12.285], [13.737, 13.56, 8.083], [8.667, 9.305, 10.37], [7.109, 9.881, 4.445], [11.236, 10.411, 12.797], [13.493, 12.778, 1.38], [10.528, 8.087, 2.636], [11.68, 6.16, 8.646], [5.679, 1.485, 11.901], [8.187, 11.629, 7.371], [5.624, 8.591, 1.442], [0.202, 12.068, 11.385], [10.287, 2.53, 12.049], [8.694, 2.626, 5.444], [4.538, 11.632, 6.468], [0.071, 0.672, 4.767], [11.97, 3.819, 5.772], [6.725, 1.637, 4.617], [1.438, 4.869, 7.931], [2.266, 7.239, 11.136], [4.159, 3.568, 0.999], [3.86, 11.333, 2.727], [8.945, 5.774, 11.254], [6.781, 8.712, 11.767], [12.499, 2.632, 2.209], [3.843, 8.175, 4.8], [8.143, 3.996, 0.81], [7.537, 5.822, 9.378], [3.016, 0.109, 0.036], [9.863, 11.556, 2.439], [11.164, 9.938, 9.333], [1.541, 4.181, 3.982], [12.859, 5.565, 10.569], [4.779, 4.768, 5.96], [2.303, 3.26, 11.745], [2.534, 8.939, 8.125], [3.408, 10.344, 12.722], [6.46, 12.155, 0.246], [4.053, 6.51, 12.487], [0.152, 9.458, 8.446], [1.209, 10.794, 5.138], [13.472, 7.366, 5.227], [11.576, 10.658, 5.62], [11.003, 5.865, 2.103], [9.074, 4.726, 2.845], [9.225, 7.872, 6.821], [8.731, 1.806, 7.656], [6.56, 2.242, 8.441], [5.8, 8.651, 8.0], [12.716, 8.957, 2.05], [11.564, 0.126, 8.93]], "Si": [[13.427, 9.444, 6.21], [12.513, 0.445, 2.892], [3.054, 9.896, 6.118], [4.838, 10.625, 0.787], [5.073, 9.529, 3.452], [2.833, 4.786, 13.365], [3.795, 2.107, 13.036], [4.925, 13.233, 12.664], [13.435, 2.88, 4.281], [6.44, 10.353, 6.592], [7.89, 7.972, 8.647]]}}, "structure_relaxed_by_dft": {"cubic_cell_side_angstrom": 13.746, "positions_angstrom": {"Ge": [[0.741, 7.566, 12.851], [10.074, 10.075, 7.287], [2.22, 3.633, 6.198], [11.766, 10.995, 1.199], [5.025, 2.311, 6.245], [12.958, 5.612, 7.008], [12.651, 0.255, 11.461]], "Se": [[1.823, 13.109, 9.724], [12.258, 7.392, 12.045], [9.414, 1.842, 0.268], [4.939, 11.945, 11.066], [1.081, 9.516, 0.401], [1.033, 5.601, 0.45], [9.683, 13.315, 3.248], [12.942, 2.173, 12.886], [2.887, 1.38, 6.68], [7.718, 6.523, 12.907], [10.547, 13.015, 12.149], [0.043, 13.236, 8.245], [9.054, 9.025, 10.472], [7.256, 9.735, 4.616], [11.26, 10.846, 12.622], [13.134, 12.855, 1.69], [10.319, 8.2, 3.135], [11.493, 6.206, 8.812], [6.103, 1.708, 11.96], [8.226, 11.608, 7.475], [6.222, 8.758, 1.472], [0.575, 12.293, 11.559], [10.808, 2.96, 12.405], [8.189, 2.538, 5.073], [4.484, 11.441, 6.439], [12.899, 0.525, 5.156], [11.56, 3.9, 6.09], [6.243, 1.377, 4.416], [1.114, 4.63, 8.041], [2.248, 7.44, 11.027], [4.349, 3.896, 0.889], [4.294, 11.408, 2.661], [8.696, 5.299, 11.092], [7.115, 8.491, 11.826], [11.75, 2.559, 2.597], [3.927, 8.107, 4.53], [7.982, 3.603, 0.876], [7.292, 5.761, 9.315], [3.507, 0.293, 0.12], [9.698, 11.083, 2.409], [11.353, 10.332, 9.174], [1.084, 3.754, 4.117], [12.602, 5.44, 10.751], [4.376, 4.578, 5.914], [2.631, 3.273, 11.615], [2.378, 8.336, 7.685], [4.012, 10.506, 12.701], [6.983, 12.383, 0.264], [4.067, 6.722, 12.339], [0.145, 9.294, 8.359], [1.197, 10.639, 5.045], [13.291, 7.187, 5.222], [11.535, 10.506, 5.448], [10.17, 6.596, 1.547], [8.78, 4.954, 2.617], [9.342, 7.827, 6.912], [8.456, 1.544, 7.157], [6.45, 2.235, 8.178], [5.931, 8.695, 8.198], [12.887, 8.961, 1.753], [12.588, 1.227, 9.276]], "Si": [[13.402, 9.31, 6.137], [11.854, 0.333, 3.134], [3.036, 9.653, 5.984], [5.43, 10.786, 0.771], [5.328, 9.522, 3.439], [2.939, 4.932, 13.169], [4.144, 2.3, 13.01], [5.4, 13.436, 12.728], [12.839, 2.756, 4.599], [6.487, 10.319, 6.68], [7.997, 7.889, 8.754]]}}, "run_times": ["a learned potential's quench at 0.5 K/ps in LAMMPS, 4 melts to a run, 4 runs (400 atoms): 3,997 to 4,931 s each on 4 vCPUs (AMD EPYC, Intel Xeon).", "a learned potential's quench of 6 small cells in LAMMPS (79 atoms): 216 s on 4 vCPUs (AMD EPYC).", "r²SCAN-D3 relaxation, 6 runs (78 to 79 atoms): 128 to 759 s each on 16 vCPUs (AMD EPYC, Intel Xeon).", "r²SCAN-D3 single point, 6 runs (78 to 79 atoms): 9 to 36 s each on 16 vCPUs (AMD EPYC, Intel Xeon).", "HSE06 single point, 6 runs (78 to 79 atoms): 22 to 64 s each on 16 vCPUs (AMD EPYC, Intel Xeon)."]}